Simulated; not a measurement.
{"formula": "Zr2Pd9Ge", "space_group": "P4/mmm", "property": "plasma frequency and Fermi velocity", "method": {"name": "r²SCAN", "program": "The DFT code and BoltzTraP2 26.3.1", "known_error": "In our tests on 28 metals, its plasma frequencies missed the measured ones by 13% in the median and were mostly too high, most of all in the magnets Fe and FeSn, at 1.7 and 2.6 times the measured."}, "notes": ["BoltzTraP2 interpolated the bands from 702 irreducible k-points. The sums over the Fermi surface are at 300 K, without spin–orbit coupling. The plasma frequency is Drude's, unscreened. All electrons are taken to have one mean free path λ, which isn't calculated. Correlations that make electrons heavier are left out."], "structure": {"cell": {"a": 3.973, "c": 11.852}, "sites": [["Zr", "2g", 0, 0, 0.3299], ["Pd", "1c", 0.5, 0.5, 0], ["Pd", "2e", 0, 0.5, 0.5], ["Pd", "2h", 0.5, 0.5, 0.3306], ["Pd", "4i", 0, 0.5, 0.1627], ["Ge", "1a", 0, 0, 0]], "relaxed_in": "r²SCAN", "starting_structure": "a guess, made by putting other elements into a known structure and scaling its cell"}, "values": {"plasma_frequency_eV": 2.16, "rms_fermi_velocity_1e5_m_per_s": 3.81, "resistivity_times_mean_free_path_1e-16_ohm_m2": 43.4, "lowest_plasma_frequency_eV": 1.24, "highest_plasma_frequency_eV": 2.49, "resistivity_times_mean_free_path_along_best_axis_1e-16_ohm_m2": 32.8, "resistivity_times_mean_free_path_along_worst_axis_1e-16_ohm_m2": 124}, "ground_state": {"method": "r²SCAN", "program": "dft", "energy_above_hull_meV_per_atom": 34, "magnetic_order": "none"}, "notes_on_the_results": {"notes": ["The plasma frequency is 2.49 eV in the ab plane and 1.24 along c, with a root mean square of 2.16. On their own k-mesh, these sums have 0.19 states per eV and atom at the Fermi level.", "The resistivity times λ is 32.8 × 10⁻¹⁶ Ω m² in the ab plane and 124 along c, with a harmonic mean of 43.4."]}, "run_times": {"this_property": ["r²SCAN single point with band energies (12 atoms, 256 k-points, bands at 56 k-points): 33 s on 4 vCPUs (Intel Xeon).", "r²SCAN single point with band energies, 6 runs (12 atoms, 256 k-points): from 9 s (bands at 300 k-points) to 51 s (bands at 702 k-points) on 16 vCPUs, summing to 2.7 min.", "BoltzTraP2, band interpolation and Boltzmann transport, 4 runs (12 atoms, 4 bands): from 3 s (56 irreducible k-points) to 5 s (702 irreducible k-points) on 4 vCPUs (AMD EPYC), summing to 14 s.", "Together these used 46 vCPU-minutes."]}}